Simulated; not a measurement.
{"material": "Pm-3m CuAu₃(100) on R3m InSe(0001)", "family": "metals on semiconductors and insulators", "design": {"substrate": "InSe R3m", "film": "CuAu3", "fit": 1}, "method": "One abrupt interface between two stoichiometric slabs in vacuum, at 0 K, with the film strained to the substrate. Indices are on the axes of each space group's standard setting. Each crystal was relaxed beforehand in r²SCAN+rVV10 in VASP. The learned potential PET-MAD ranked its faces and endings, and with D3 chose the arrangement, and but for magnetic metals and some other magnets set the film's thinning and inner displacements and each slab's far face, which DFT holds as they are. r²SCAN+rVV10 in our DFT code (PAW, 480 eV, dipole correction) relaxed up to 6 Å on each side of the interface, and the same atoms of each slab alone, for up to three pairs of endings. The values are those of the pair with the highest work of separation less the cost of its two cuts, which is the potential's less what the bare slabs gain in DFT. Band edges are those of the unstrained bulk crystals in HSE06, plus any spin–orbit shift from r²SCAN in VASP, lined up by the atoms' potentials in each slab's middle, and followed to the interface along any field there.", "check_against_measurements": {"summary": "The barriers were compared with published measurements on 249 pairs, whatever face was measured and with a pair's two barriers related by its measured gap, and were 0.45 eV off for electrons and 0.53 for holes (root mean square), with the largest misses on wide gaps. Their differences between two substrates under one metal beat predicting none, though for electrons only narrowly without the gaps of over 5 eV, but those between two metals on one substrate didn't: they were 0.44 eV off against 0.38, though 70% of those measured at 0.2 eV or more had the right sign. The works were compared with those of 62 pairs, mostly from liquid drops on ceramics or glass and then raised by 28% (the median by which the solid metals' calculated surface energies exceed their liquids' measured surface tensions), and were 0.76 J/m² too high on average, most of all on nitrides, SiC and diamond, and their differences were worse than predicting none (1.04 against 0.54 J/m²). The dipole is unchecked. Where two metals' barriers were calculated to differ by 0.65 eV or more, the measured difference was typically a third of that, so a ranking of metals is the calculation's, and may not hold in real contacts. The 25 electron barriers that were calculated at 0.6 eV or less, with 1.5 eV or more for holes, were 0.5 eV too low on average. About a fifth of the library was added after this comparison: most of its magnets, ordered alloys and semimetals, every crystal of over 24 atoms, and those with Pr, Nd or a noble gas. Eleven electron barriers with those metals, seven of them Cr's, were then 0.77 eV off, or 0.43 without Cr on BN, which was 2.2 eV too low. Three more were stopped unfinished.", "properties": {"electron barrier": {"bar": "missed, with an error in a change of substrate of 0.63 eV, against a bar of 0.40 and 1.31 for predicting no change", "least_change_taken_as_resolved": "0.65 eV"}, "hole barrier": {"bar": "missed, with an error in a change of substrate of 0.80 eV, against a bar of 0.40 and 1.71 for predicting no change", "least_change_taken_as_resolved": "0.8 eV"}}, "failed": {"a barrier's change between two metals on one substrate": "an error of 0.44 eV, against a bar of 0.40 and 0.38 for predicting no change", "work of separation": "an error in a change of 1.04 J/m², against a bar of 0.45 and 0.54 for predicting no change"}}, "known_limit": "Against measurements of liquid metals on crystals with a gap, this method's works of separation did worse than predicting no change. They are those of ideal, clean faces, and can be many times the measured ones, above all on diamond, SiC and nitrides. Our DFT code often warns that a k-mesh, which is shifted off Γ, lacks the crystal's symmetry. For 107 bulk crystals with that warning, the HSE06 gaps were within 0.1 eV of VASP's. Its effect on the slabs is untested.", "warnings": ["Nothing tests how far the two crystals would react in time, or whether this interface could be grown. Other faces, endings or oxygen contents can give very different values."], "caution": "Some of these results are doubtful; see the notes after them.", "substrate": {"formula": "InSe", "space_group": "R3m", "lattice_lengths_A": [4.022, 4.022, 25.297], "face": "(0001)", "cells_in_the_ending": 1, "outer_planes_before_relaxing": "Se, In at 1.3 Å", "on_the_relaxed_bare_face": "each element's outermost atom lies at a depth of 0.0 Å for Se and 1.3 Å for In", "hse06_gap_eV": 1.12, "r2scan_rvv10_gap_without_spin_orbit_coupling_eV": 0.8, "spin_orbit_coupling_included": true, "bare_ionisation_energy_eV": 5.68, "bare_electron_affinity_eV": 4.55}, "film": {"formula": "CuAu3", "space_group": "Pm-3m", "lattice_lengths_A": [3.999, 3.999, 3.999], "face": "(100)", "cells_in_the_ending": 1, "outer_planes_before_relaxing": "CuAu, Au₂ at 2.0 Å", "on_the_relaxed_bare_face": "each element's outermost atom lies at a depth of 0.0 Å for Au and 0.2 Å for Cu", "note": "The lattice lengths are the unstrained crystal's, and the bare levels the strained film's.", "bare_work_function_eV": 4.99}, "fit": "5 cells of CuAu₃(100) on 6 of InSe(0001), with [010] along [1-210], in 84.1 Å² and 132 atoms; the film is strained by +4.5% and +0.6% in the plane and −3.6% along its normal", "values": {"electron_barrier_eV": -0.1, "hole_barrier_eV": 1.23, "work_of_separation_J_per_m2": 0.7, "shortest_distance_across_A": 2.55, "interface_dipole_eV": 0.54}, "standard_errors": {"electron_barrier_eV": 0.2, "hole_barrier_eV": 0.2, "interface_dipole_eV": 0.2}, "definitions": {"electron_barrier_eV": "The substrate's conduction edge less the Fermi level.", "hole_barrier_eV": "The Fermi level less the substrate's valence edge.", "work_of_separation_J_per_m2": "The energy to part the interface into two relaxed slabs, with the film still strained.", "shortest_distance_across_A": "The shortest distance between an atom of the substrate and one of the film.", "interface_dipole_eV": "How far joining raises the film's levels against the substrate's, from where a common vacuum level puts them.", "standard_errors": "Rough allowances for tied endings, a field in a slab, charge in r²SCAN's bands or a semimetal's gap on the k-mesh. They aren't statistical, and leave out the method's own error."}, "search": ["the learned potential PET-MAD, with D3's dispersion, relaxed 32 placings of 2 pairs of endings, and has a work of separation of 0.85 J/m² for this one", "InSe ends, before relaxing and in one cell of its face, in Se, In at 1.3 Å", "CuAu₃ ends, before relaxing and in one cell of its face, in CuAu, Au₂ at 2.0 Å"], "other_endings": ["in the same DFT with CuAu₃ ending in Au₂, CuAu at 2.0 Å, which ranks 0.13 J/m² behind: electron barrier −0.02 eV, hole barrier 1.15 eV, dipole +0.59 eV and work of separation 0.58 J/m², with a bare work function of 5.12 eV for CuAu₃ and Au–Se nearest across (its joined cell's furthest atom, of Au, moved 0.13 Å; less sure, for charge in r²SCAN's own bands and a negative barrier)"], "bonding": "shortest distance across 2.55 Å (Cu–Se, the film's atom first); contacts within 1.17 times their covalent radii and 0.7 Å of both atoms' shortest: Cu–Se 4.8 per nm² at 2.55–2.79 Å, Au–Se 5.9 per nm² at 2.63–2.99 Å", "structure": {"cell_A": [[4.022, 0.0, 0.0], [0.0, 20.899, 0.0], [0.0, 0.0, 48.0]], "symbols": "Se In In Se Se In In Se Se In In Se Se In In Se Se In In Se Se In In Se Se In In Se Se In In Se Se In In Se Se In In Se Se In In Se Se In In Se Se In In Se Se In In Se Se In In Se Se In In Se Se In In Se Se In In Se Au Au Cu Au Au Au Cu Au Au Au Cu Au Au Au Cu Au Au Au Cu Au Au Au Cu Au Au Au Cu Au Au Au Cu Au Au Au Cu Au Au Au Cu Au Au Au Cu Au Au Au Cu Au Au Au Cu Au Au Au Cu Au Au Au Cu Au", "substrate_atoms": 72, "positions_from_the_learned_potential_A": [[2.02, 3.49, 6.93], [0.0, 2.33, 8.2], [4.02, 2.32, 11.0], [4.02, 0.0, 12.27], [4.02, 2.32, 15.37], [2.01, 1.16, 16.64], [2.01, 1.16, 19.43], [4.02, 2.32, 20.7], [2.01, 1.16, 23.8], [4.02, 0.01, 25.06], [2.02, 3.4, 27.9], [2.15, 1.06, 29.26], [0.0, 6.97, 6.93], [2.02, 5.81, 8.2], [2.01, 5.81, 11.0], [2.01, 3.48, 12.27], [2.01, 5.81, 15.37], [0.0, 4.64, 16.64], [4.02, 4.64, 19.43], [2.01, 5.81, 20.7], [4.02, 4.64, 23.8], [2.0, 3.48, 25.07], [0.11, 6.93, 27.89], [4.0, 4.59, 29.22], [2.02, 10.46, 6.93], [0.0, 9.29, 8.2], [4.02, 9.29, 11.0], [4.02, 6.97, 12.27], [4.02, 9.29, 15.37], [2.01, 8.13, 16.64], [2.01, 8.13, 19.43], [4.02, 9.29, 20.7], [2.01, 8.13, 23.8], [0.0, 6.97, 25.06], [1.99, 10.46, 27.93], [2.16, 8.11, 29.25], [0.0, 13.94, 6.93], [2.02, 12.78, 8.2], [2.01, 12.77, 11.0], [2.01, 10.45, 12.27], [2.01, 12.77, 15.37], [0.0, 11.61, 16.64], [4.02, 11.61, 19.43], [2.01, 12.77, 20.7], [4.02, 11.61, 23.8], [2.0, 10.45, 25.08], [0.03, 13.9, 27.81], [3.96, 11.68, 29.28], [2.02, 17.42, 6.93], [0.0, 16.26, 8.2], [4.02, 16.25, 11.0], [4.02, 13.93, 12.27], [4.02, 16.25, 15.37], [2.01, 15.09, 16.64], [2.01, 15.09, 19.43], [4.02, 16.25, 20.7], [2.01, 15.09, 23.8], [4.02, 13.93, 25.03], [2.06, 17.43, 27.79], [2.03, 15.1, 29.08], [0.0, 0.01, 6.93], [2.02, 19.74, 8.2], [2.01, 19.74, 11.0], [2.01, 17.42, 12.27], [2.01, 19.74, 15.37], [0.0, 18.58, 16.64], [4.02, 18.58, 19.43], [2.01, 19.74, 20.7], [4.02, 18.58, 23.8], [2.01, 17.42, 25.02], [0.15, 20.86, 27.86], [0.08, 18.52, 29.15], [3.14, 14.79, 41.07], [1.13, 16.88, 41.04], [3.14, 16.88, 39.21], [1.13, 14.79, 39.16], [3.14, 14.79, 37.24], [1.13, 16.88, 37.25], [3.15, 16.87, 35.31], [1.15, 14.77, 35.32], [3.15, 14.75, 33.37], [1.14, 16.87, 33.45], [3.16, 16.89, 31.73], [1.06, 14.79, 31.44], [3.14, 10.61, 41.07], [1.13, 12.7, 41.04], [3.14, 12.7, 39.21], [1.13, 10.61, 39.16], [3.14, 10.61, 37.24], [1.13, 12.7, 37.25], [3.15, 12.68, 35.3], [1.11, 10.61, 35.32], [3.13, 10.58, 33.38], [1.16, 12.68, 33.38], [3.17, 12.65, 31.61], [1.15, 10.53, 31.44], [3.14, 6.43, 41.07], [1.13, 8.52, 41.04], [3.14, 8.52, 39.21], [1.13, 6.43, 39.16], [3.14, 6.43, 37.24], [1.13, 8.52, 37.25], [3.12, 8.51, 35.31], [1.13, 6.42, 35.32], [3.15, 6.42, 33.38], [1.09, 8.5, 33.4], [3.09, 8.5, 31.59], [1.15, 6.42, 31.42], [3.14, 2.25, 41.07], [1.13, 4.34, 41.04], [3.14, 4.34, 39.21], [1.13, 2.25, 39.16], [3.14, 2.25, 37.24], [1.13, 4.34, 37.25], [3.15, 4.35, 35.3], [1.13, 2.26, 35.32], [3.12, 2.28, 33.38], [1.17, 4.34, 33.36], [3.18, 4.36, 31.57], [1.04, 2.26, 31.43], [3.14, 18.97, 41.07], [1.13, 0.16, 41.04], [3.14, 0.16, 39.21], [1.13, 18.97, 39.16], [3.14, 18.97, 37.24], [1.13, 0.16, 37.25], [3.12, 0.19, 35.31], [1.11, 18.97, 35.33], [3.13, 19.0, 33.39], [1.07, 0.17, 33.4], [3.06, 0.2, 31.63], [1.2, 18.96, 31.46]], "relaxed_positions_A": [[2.02, 3.49, 6.93], [0.0, 2.33, 8.2], [4.02, 2.32, 11.0], [4.02, 0.0, 12.27], [4.02, 2.32, 15.37], [2.01, 1.16, 16.64], [2.01, 1.16, 19.43], [4.02, 2.32, 20.7], [2.01, 1.16, 23.8], [4.03, 0.0, 25.06], [1.99, 3.4, 27.88], [2.1, 1.08, 29.23], [0.0, 6.97, 6.93], [2.02, 5.81, 8.2], [2.01, 5.81, 11.0], [2.01, 3.48, 12.27], [2.01, 5.81, 15.37], [0.0, 4.64, 16.64], [4.02, 4.64, 19.43], [2.01, 5.81, 20.7], [4.02, 4.64, 23.8], [2.01, 3.48, 25.08], [0.07, 6.93, 27.89], [3.98, 4.59, 29.21], [2.02, 10.46, 6.93], [0.0, 9.29, 8.2], [4.02, 9.29, 11.0], [4.02, 6.97, 12.27], [4.02, 9.29, 15.37], [2.01, 8.13, 16.64], [2.01, 8.13, 19.43], [4.02, 9.29, 20.7], [2.01, 8.13, 23.8], [0.01, 6.97, 25.08], [1.99, 10.45, 27.9], [2.12, 8.12, 29.23], [0.0, 13.94, 6.93], [2.02, 12.78, 8.2], [2.01, 12.77, 11.0], [2.01, 10.45, 12.27], [2.01, 12.77, 15.37], [0.0, 11.61, 16.64], [4.02, 11.61, 19.43], [2.01, 12.77, 20.7], [4.02, 11.61, 23.8], [2.01, 10.46, 25.08], [0.01, 13.9, 27.8], [3.97, 11.65, 29.24], [2.02, 17.42, 6.93], [0.0, 16.26, 8.2], [4.02, 16.25, 11.0], [4.02, 13.93, 12.27], [4.02, 16.25, 15.37], [2.01, 15.09, 16.64], [2.01, 15.09, 19.43], [4.02, 16.25, 20.7], [2.01, 15.09, 23.8], [4.02, 13.93, 25.04], [2.03, 17.41, 27.8], [2.01, 15.08, 29.08], [0.0, 0.01, 6.93], [2.02, 19.74, 8.2], [2.01, 19.74, 11.0], [2.01, 17.42, 12.27], [2.01, 19.74, 15.37], [0.0, 18.58, 16.64], [4.02, 18.58, 19.43], [2.01, 19.74, 20.7], [4.02, 18.58, 23.8], [2.01, 17.42, 25.04], [0.1, 20.86, 27.84], [0.04, 18.53, 29.14], [3.13, 14.78, 41.14], [1.12, 16.87, 41.11], [3.13, 16.88, 39.27], [1.12, 14.78, 39.23], [3.13, 14.78, 37.31], [1.12, 16.87, 37.31], [3.14, 16.87, 35.36], [1.14, 14.76, 35.39], [3.14, 14.74, 33.45], [1.13, 16.87, 33.52], [3.15, 16.88, 31.8], [1.05, 14.81, 31.52], [3.13, 10.6, 41.14], [1.12, 12.69, 41.11], [3.13, 12.7, 39.27], [1.12, 10.6, 39.23], [3.13, 10.6, 37.31], [1.12, 12.69, 37.31], [3.15, 12.67, 35.35], [1.12, 10.61, 35.38], [3.13, 10.57, 33.45], [1.15, 12.68, 33.44], [3.18, 12.64, 31.68], [1.15, 10.5, 31.51], [3.13, 6.42, 41.14], [1.12, 8.51, 41.11], [3.13, 8.52, 39.27], [1.12, 6.42, 39.23], [3.13, 6.42, 37.31], [1.12, 8.51, 37.31], [3.12, 8.5, 35.37], [1.13, 6.41, 35.38], [3.14, 6.42, 33.44], [1.08, 8.49, 33.48], [3.08, 8.49, 31.65], [1.14, 6.41, 31.49], [3.13, 2.24, 41.14], [1.12, 4.33, 41.11], [3.13, 4.34, 39.27], [1.12, 2.24, 39.23], [3.13, 2.24, 37.31], [1.12, 4.33, 37.31], [3.15, 4.34, 35.36], [1.12, 2.25, 35.38], [3.12, 2.28, 33.45], [1.16, 4.34, 33.44], [3.19, 4.37, 31.62], [1.03, 2.27, 31.49], [3.13, 18.96, 41.14], [1.12, 0.15, 41.11], [3.13, 0.16, 39.27], [1.12, 18.96, 39.23], [3.13, 18.96, 37.31], [1.12, 0.15, 37.31], [3.11, 0.18, 35.36], [1.11, 18.97, 35.4], [3.13, 19.0, 33.47], [1.07, 0.17, 33.47], [3.06, 0.2, 31.7], [1.21, 18.97, 31.52]], "largest_force_eV_per_A": 0.025}, "notes_on_the_results": {"warnings": ["The Fermi level has reached r²SCAN's own conduction band, whose carriers hold it back, so the barriers are less sure. The edges are read just behind the relaxed atoms.", "A negative barrier's size isn't reliable, since the edges were corrected after the charge had settled, and the k-mesh misses the band's extremum. It means that there is little or no barrier, and that the other is about the gap."]}, "run_times": ["structure search with the learned potential PET-MAD and D3 (132 atoms): 214 s on 16 vCPUs (AMD EPYC).", "r²SCAN+rVV10 potentials and edges of a bulk crystal in our DFT code (4 atoms): 8 s on 16 vCPUs (Intel Xeon).", "HSE06 band edges of a bulk crystal in our DFT code (4 atoms): 13 s on 16 vCPUs (AMD EPYC).", "r²SCAN+rVV10 relaxation of a slab in our DFT code, 5 runs (60 to 132 atoms): 59 to 973 s each on 16 vCPUs (AMD EPYC).", "r²SCAN+rVV10 single point of a slab in our DFT code, 5 runs (60 to 132 atoms): 87 to 402 s each on 16 vCPUs (AMD EPYC)."]}